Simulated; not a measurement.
{"property": "local vibrational modes of a defect", "host": "Hf₀.₅Zr₀.₅O₂ in hafnia's polar orthorhombic form, with Hf and Zr in alternate (001) planes", "formula": "HfZrO4", "defect": "C on a site of O paired with a vacancy of O", "symbol": "C_O–v_O", "charge": "+3", "space_group_of_the_host": "Pc", "series": ["Local modes of C on a site of O paired with another defect, in Hf₀.₅Zr₀.₅O₂ in hafnia's polar orthorhombic form, with Hf and Zr in alternate (001) planes", "Local modes of C_O–v_O in Hf₀.₅Zr₀.₅O₂ in hafnia's polar orthorhombic form, with Hf and Zr in alternate (001) planes, by charge", "Local modes of C_O–v_O(+3) across hosts"], "method": "Every value is calculated by DFT, and not measured, in the plane-wave PAW program VASP 6.6.1, and is in the meta-GGA r²SCAN unless it's under another method's name. The cell has 96 sites, on the lattice of r²SCAN in our DFT code, with one mean-value k-point, a cutoff of 500 eV and the PAW files C_GW_new, Hf_sv_GW, O_GW_new and Zr_sv_GW. Its charge has a uniform background, and its forces no correction for that. Each run began with a rough one in PBEsol, from neutral atoms, whose mismatch in charge can set off a BRMIX warning there. The form and spin that it starts from were the lowest at this charge in HSE06, in a search of many sites, shapes and spins in our DFT code, on an earlier build, in which this charge is stable for some Fermi levels. That leaves out states whose carrier spreads into the host's bands. Such a search misses a lower form in about 4% of cases. r²SCAN relaxed that start, and moved the light atom (C#1) by ±0.02 Å along three axes. The other force constants began as the perfect supercell's in r²SCAN, with guessed springs for new bonds. Those that a local mode needs were then calculated, by further moves along it, until at least 95% of it lay along calculated moves. That analysis is by our own code. To compare methods, the screened hybrid HSE06 and the GGAs PBEsol and RPBE were each set to relax the defect in that cell, and to move it there along the highest of those modes, up to three (only the highest of a degenerate set), allowing for a small change in their shape. All keep that one lattice. Each method's own would change its values. There is no dispersion term, spin–orbit coupling, temperature or zero-point expansion of the lattice.", "lab_check": "For modes of heavier atoms, r²SCAN passed a check against 45 measured lines in semiconductors, with none in an oxide. It found no mode for one. Its harmonic values of the rest were 2.0% off on average and 9% at worst, and its changes between defects in one host were 8% off, with the right sign in 269 of the 270 that were over 3%. HSE06 was about 2% off, and PBEsol and RPBE 3 to 4% too low. Over both H and heavier atoms, 45 isotope shifts were 4.6% off. Most of the measured lines were read in abstracts, reviews and tables, and no mode in a gap of the host's bands was among them.", "known_error": "In 95 defects in oxides, nitrides and other crystals with wide gaps, a cell of about twice this size changed local modes by 0.5% on average and 2.6% at most, but for one that relaxed otherwise. A 2×2×2 k-mesh changed those of about 120 defects by 0.2% on average and 3% at most. Harder PAW files at 950 eV changed 115 defects' modes by 0.5% on average and 7% at most. Moving every atom changed three defects' by at most 0.2%. A mode near a band's edge can count as local in one cell and not in another, and one can be missed if it's weakly localised, above all in a gap, or if it lies mostly on a displaced neighbour. Under 1,000 cm⁻¹ HSE06's values, which come from its forces, are now and then rough. ", "definitions": "A local mode here lies outside the perfect crystal's phonon bands (over 1% above their top, or in a gap and 2.5% clear of them), and has at least 30% of its kinetic energy on the light atoms and their neighbours. The defect's other atoms may have modes of their own, which are given apart, and only where they were calculated and lie over 2% above the bands. The point group is that of the atoms within about 3 Å of the defect, to 0.05 Å. Modes that it makes degenerate are given as one, at their mean, since the cell's shape and its k-points can split them, and can lower the point group too. Wavenumbers are harmonic unless they're called anharmonic, and are for each element's commonest isotope. Whether a mode shows in infrared absorption or Raman scattering isn't calculated. A light atom's force constants and own wavenumbers are with every other atom held, along its three principal axes, and aren't lines of a spectrum. Its quartiles are those of the wavenumbers among which its kinetic energy along that axis is shared once all atoms move. Inside the host's bands these are rough, since they rest mostly on the perfect crystal's force constants, and are no sharp lines. A small v is a vacancy.", "notes": ["In the search this charge was stable over less than 0.15 eV of Fermi levels in HSE06, so it may not occur in equilibrium."], "structure_in_r²SCAN": {"shape": "One C lies between the sites, with 1 O at 1.41 Å, 2 Hf at 2.20 to 2.42 Å and 1 Zr at 2.27 Å. A 3-fold site of O is empty, 1.61 Å from the C. A 3-fold site of O is empty, 1.77 Å from the C. The two empty sites are 2.97 Å apart.", "point_group": "C1", "atoms_Å": {"C#1": "0.000 0.000 0.000", "O#2": "-1.140 -0.124 0.814", "Hf#3": "0.918 1.752 -0.956", "Zr#4": "0.559 -1.353 1.736", "Hf#5": "-1.874 -1.239 -0.901"}, "largest_force_left_eV/Å": 0.005}, "electrons_in_r²SCAN": {"net_spin_μB": 1, "moments_in_the_atoms'_spheres_μB": {"C#1": 0.41, "O#2": 0.07, "Hf#3": 0.09}, "least_gap_within_one_spin_at_the_k_point_eV": 1.63, "energies_of_other_net_spins_above_it_unrelaxed_eV": {"3 μB": 2.93}}, "top_of_the_host's_phonon_bands_in_r²SCAN": "784 cm⁻¹, from the force constants of a perfect cell of 144 sites. Those lack the long-range field of the longest longitudinal optical waves, which may lie higher, or in a gap. Without that field a gap among the optical bands can also close, and a mode in it then isn't listed.", "local_modes": [{"r²SCAN_wavenumber_cm⁻¹": 1018, "degeneracy": 1, "lies": "30% above the host's phonon bands", "motion": "It mainly stretches O#2–C#1.", "shares_of_its_kinetic_energy": {"C#1": 0.63, "O#2": 0.35}, "moves_for_a_longest_of_1": {"C#1": "0.74 0.32 -0.59", "O#2": "-0.52 0.01 0.38"}, "changes_of_bonds_with_those_moves": {"C#1–O#2": 1.61, "C#1–Hf#3": -0.83, "C#1–Zr#4": 0.47, "C#1–Hf#5": 0.52}, "isotopes_in_r²SCAN": [{"change": "¹³C in place of ¹²C at C#1", "wavenumber_cm⁻¹": 993, "shift_cm⁻¹": -25.0}, {"change": "¹⁸O in place of ¹⁶O at O#2", "wavenumber_cm⁻¹": 998, "shift_cm⁻¹": -19.8}], "by_method_cm⁻¹": {"r²SCAN": 1018, "HSE06": 1066, "PBEsol": 1043, "RPBE": 1007}, "methods'_range_as_%_of_their_mean": 5.7}], "light_atoms_in_r²SCAN": [{"atom": "C#1", "neighbours_Å": {"O#2": 1.406, "Hf#3": 2.197, "Zr#4": 2.271, "Hf#5": 2.42}, "principal_axes": [{"axis": "-0.68 -0.43 0.59", "force_constant_eV/Å²": 32.1, "own_wavenumber_cm⁻¹": 853, "quartiles_cm⁻¹": [560, 1020, 1020]}, {"axis": "-0.63 0.75 -0.19", "force_constant_eV/Å²": 12.5, "own_wavenumber_cm⁻¹": 532, "quartiles_cm⁻¹": [370, 560, 610]}, {"axis": "0.36 0.50 0.79", "force_constant_eV/Å²": 6.47, "own_wavenumber_cm⁻¹": 383, "quartiles_cm⁻¹": [300, 360, 440]}]}], "bonds_by_method_Å": {"C#1–O#2": {"r²SCAN": 1.406, "HSE06": 1.393, "PBEsol": 1.393, "RPBE": 1.411}}, "host_crystal": {"primitive_cell_Å": ["0.0000 5.0511 0.0000", "-0.0077 0.0000 5.0781", "5.2654 0.0000 -0.0080"], "supercell_matrices": {"96 sites": [[0, 0, 2], [1, 2, 0], [-2, 0, 1]]}}, "run_times": ["r²SCAN relaxation, force constants and local modes, in VASP, in the small cell (95 atoms): 4,545 s on 16 vCPUs (Intel Xeon).", "HSE06 relaxation and displacements, in VASP, in the small cell (95 atoms): 14,595 s on 32 vCPUs (AMD EPYC).", "PBEsol relaxation and displacements, in VASP, in the small cell (95 atoms): 2,285 s on 16 vCPUs (Intel Xeon).", "RPBE relaxation and displacements, in VASP, in the small cell (95 atoms): 2,375 s on 16 vCPUs (AMD EPYC).", "r²SCAN single point at another spin, in VASP, in the small cell (95 atoms): 440 s on 16 vCPUs (AMD EPYC)."]}